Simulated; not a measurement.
{"subject": "Diffusion of H as an interstitial along the coincidence interface of tetragonal MoSi2(110) with two sheets of graphene", "series": ["Interstitials diffusing along the coincidence interface of tetragonal MoSi2(110) with two sheets of graphene, in which the moving element changes", "Diffusion of H as an interstitial along interfaces of MoSi2 (C11b), in which the liner or cap changes"], "method": "Plane-wave PAW r²SCAN+rVV10, at a cutoff of 510 eV, with no spin–orbit coupling, zero-point energy, tunnelling or entropy. The periodic cell has 124 sites and one defect, 9.0 Å from its images. Its size is fixed, as are the atoms at its second interface, 14.6 Å away through the MoSi2 and 6.7 Å on the other side. The sheets were kept from sliding as a whole. The perfect crystal's cell has 81 sites, and meshes that are about as dense. The perfect crystal's lowest form was also relaxed in r²SCAN in a cell of 432 sites. That changes its lowest energy by -0.05 eV in r²SCAN, -0.05 eV in RPBE and -0.05 eV in rev-vdW-DF2, and the segregation energies count from there. r²SCAN+rVV10 takes r²SCAN's change. RPBE+D4 takes RPBE's change. The perfect crystal's barriers are still the smaller cell's. A learned potential proposed the defect's forms and the hops between them, some of several atoms at once, from 4.5 Å into the MoSi2, where heights are negative, to 1.0 Å beyond the interface. The guest wasn't tried on the sites of the C or inside that, where it may lie lower. An optimiser of ours then relaxed on r²SCAN+rVV10's forces the forms that might be lowest, and the forms and saddles of the lowest routes, aiming at 0.03 eV/Å, on 6 k-points and with a Gaussian smearing of 0.25 eV. Those runs had no spin. For some lesser hop it found only a path that stays under the route's top, and no saddle. Hops in which atoms pass from site to site in a ring round the cell, or that take an antisite about half its width from the rest of the defect, were left out. Each relaxed hop was traced from end to end, in steps that move no atom by more than about 0.7 Å, so a short one may have no points but its ends and its top. No frequencies were calculated. Each energy is a single point on 36 k-points, with a search for lower electronic states, extrapolated from a smearing of 0.15 eV. There the program solves a few k-points and interpolates to the rest, and the search's trials take a coarser mesh. The other methods are such single points on r²SCAN+rVV10's deciding structures, on 36 k-points, scaled to their own volume of MoSi2: rev-vdW-DF2 (480 eV, lengths × 1.0065) and RPBE+D4 (480 eV, lengths × 0.9919). Lengths, charges and moments are r²SCAN+rVV10's. A route is a chain of hops that carries H on without end, at least partly along the named direction, and its migration barrier is its highest point over that defect's lowest form. Each migration barrier counts from the lowest state in its own cell, so where the interface binds the mover it can have a higher one than the crystal and still carry more.", "known_errors": "In random cases without a gap, a second search, twice as hard and on another potential, changed the easiest direction's value by 0.03 eV on average (2% of the mean value), and by over 0.1 eV in 4 of 32, and the other direction's by 0.02 eV on average (1% of the mean value), and by over 0.1 eV in 3 of 32. In tests, mostly of metals' grain boundaries, a new search in a cell of about twice the area changed the easiest direction's value by 0.15 eV on average (8% of the mean value), and by over 0.1 eV in 7 of 12, and the other direction's by 0.13 eV on average (6% of the mean value), and by over 0.1 eV in 3 of 11. One ordered boundary or interface at 0 K isn't a real one, which is more disordered and has many routes. In MoSi2 and WSi2 a defect's energy can converge slowly with the cell's size. So a weak binding's sign may differ at a lower coverage. ", "lab_check": "This sort missed its lab check, of activation energies along wires' interfaces. Differences between liners or caps were off by 0.39 eV, or 128% of their measured size. Real liners and caps are often amorphous, and ours are crystals.", "clean_interface": {"method": "r²SCAN+rVV10", "surface_cells_of_wire_and_partner": [4, 13], "angle_between_their_shortest_lattice_vectors_deg": 13.9, "wire_strain_percent": 0, "partner_principal_strains_percent": [2.1, 1.8], "wire_thickness_A": 14.6, "partner_thickness_A": 6.7, "wire_atoms_in_a_full_layer": 12, "wire_atoms_added_at_the_interface": 0, "wires_outer_layers": [{"atoms": 12, "spacing_from_the_partners_first_layer_A": 3.38}], "pairs_across_the_interface": {"Mo-C": {"shortest_A": 3.4}, "Si-C": {"shortest_A": 3.37}}, "work_of_separation_J_m2": 0.48, "work_of_parting_one_layer_within_the_wire_J_m2": 4.67, "found_by": "learned potentials' searches over translations and the number of the wire's formula units, with the lowest forms relaxed in r²SCAN+rVV10. The orientation and termination were chosen, and the interface was kept sharp."}, "in_the_perfect_crystal": [{"defect": "H as an interstitial", "searched": {"PET-MAD": {"starts": 34, "forms": 4, "paths": 110}, "r²SCAN+rVV10": {"forms": 1, "paths": 2, "further_tops_looked_at": 9}}, "forms": [{"form": "A", "H": {"neighbours_A": {"Si": [1.79, 1.8], "Mo": [1.84, 1.84]}, "next_atom_beyond_those_A": 2.38, "Voronoi_volume_A3": 7.6, "Bader_charge_e": -0.62}, "over_the_lowest_form_eV": {"r²SCAN+rVV10": 0.0}}], "main_hops": [{"hop": 1, "between_forms": ["A", "A"], "atoms_that_move_A": [["H", 2.26]], "H_at_the_top": {"neighbours_A": {"Si": [1.62, 1.62], "Mo": [1.7]}, "next_atom_beyond_those_A": 2.46, "Voronoi_volume_A3": 8.3, "Bader_charge_e": -0.81}, "top_over_its_two_ends_eV": {"r²SCAN+rVV10": [0.37, 0.37]}, "top_over_the_lowest_form_eV": {"r²SCAN+rVV10": 0.37}}], "lowest_route_in_any_direction": {"hops_in_a_repeat": 2, "repeat_A": 3.2, "highest_hop": 1, "migration_barrier_eV": {"r²SCAN+rVV10": 0.37, "rev-vdW-DF2": 0.35, "RPBE+D4": 0.47}}}], "at_the_interface": [{"defect": "H as an interstitial", "searched": {"PET-MAD": {"starts": 204, "forms": 55, "paths": 124}, "r²SCAN+rVV10": {"forms": 16, "paths": 3, "further_tops_looked_at": 14}}, "forms": [{"form": "A", "H": {"height_A": -0.5, "neighbours_A": {"Si": [1.75], "Mo": [1.8]}, "next_atom_beyond_those_A": 2.46, "Voronoi_volume_A3": 12.1, "Bader_charge_e": -0.54}, "over_the_lowest_form_eV": {"r²SCAN+rVV10": 0.0}}, {"form": "B", "H": {"height_A": -0.51, "neighbours_A": {"Si": [1.77], "Mo": [1.79]}, "next_atom_beyond_those_A": 2.37, "Voronoi_volume_A3": 12.5, "Bader_charge_e": -0.53}, "over_the_lowest_form_eV": {"r²SCAN+rVV10": 0.01}}, {"form": "C", "H": {"height_A": -0.52, "neighbours_A": {"Si": [1.76], "Mo": [1.79]}, "next_atom_beyond_those_A": 2.35, "Voronoi_volume_A3": 12.5, "Bader_charge_e": -0.54}, "over_the_lowest_form_eV": {"r²SCAN+rVV10": 0.03}}, {"form": "D", "H": {"height_A": -0.53, "neighbours_A": {"Si": [1.73], "Mo": [1.81]}, "next_atom_beyond_those_A": 2.36, "Voronoi_volume_A3": 12.6, "Bader_charge_e": -0.56}, "over_the_lowest_form_eV": {"r²SCAN+rVV10": 0.06}}, {"form": "E", "H": {"height_A": -0.53, "neighbours_A": {"Si": [1.75], "Mo": [1.8]}, "next_atom_beyond_those_A": 2.37, "Voronoi_volume_A3": 12.5, "Bader_charge_e": -0.55}, "over_the_lowest_form_eV": {"r²SCAN+rVV10": 0.06}}, {"form": "F", "H": {"height_A": -0.53, "neighbours_A": {"Si": [1.75], "Mo": [1.8]}, "next_atom_beyond_those_A": 2.34, "Voronoi_volume_A3": 12.6, "Bader_charge_e": -0.55}, "over_the_lowest_form_eV": {"r²SCAN+rVV10": 0.06}}], "main_hops": [{"hop": 1, "between_forms": ["D", "C"], "atoms_that_move_A": [["H", 2.48]], "H_at_the_top": {"height_A": -0.28, "neighbours_A": {"Mo": [1.71]}, "next_atom_beyond_those_A": 2.19, "Voronoi_volume_A3": 13.6, "Bader_charge_e": -0.31}, "top_over_its_two_ends_eV": {"r²SCAN+rVV10": [0.12, 0.15]}, "top_over_the_lowest_form_eV": {"r²SCAN+rVV10": 0.17}}, {"hop": 2, "between_forms": ["D", "F"], "atoms_that_move_A": [["H", 2.26]], "H_at_the_top": {"height_A": -0.22, "neighbours_A": {"Si": [1.49]}, "next_atom_beyond_those_A": 2.27, "Voronoi_volume_A3": 13.2, "Bader_charge_e": -0.66}, "top_over_its_two_ends_eV": {"r²SCAN+rVV10": [0.51, 0.51]}, "top_over_the_lowest_form_eV": {"r²SCAN+rVV10": 0.57}}, {"hop": 3, "between_forms": ["C", "E"], "atoms_that_move_A": [["H", 2.24]], "H_at_the_top": {"height_A": -0.61, "neighbours_A": {"Si": [1.71, 1.83]}, "next_atom_beyond_those_A": 2.5, "Voronoi_volume_A3": 12.4, "Bader_charge_e": -0.57}, "top_over_its_two_ends_eV": {"r²SCAN+rVV10": [0.65, 0.62]}, "top_over_the_lowest_form_eV": {"r²SCAN+rVV10": 0.68}}], "lowest_route_along_[-111]": {"hops_in_a_repeat": 4, "repeat_A": {"[-111]": 4.53, "the normal to [-111]": 7.82}, "highest_hop": 3, "migration_barrier_eV": {"r²SCAN+rVV10": 0.68, "rev-vdW-DF2": 0.66, "RPBE+D4": 0.64}}, "lowest_route_along_the_normal_to_[-111]": {"hops_in_a_repeat": 4, "repeat_A": {"[-111]": 4.53, "the normal to [-111]": 7.82}, "highest_hop": 3, "migration_barrier_eV": {"r²SCAN+rVV10": 0.68, "rev-vdW-DF2": 0.66, "RPBE+D4": 0.64}}}], "result": {"in the perfect crystal": {"migration_barrier_eV": {"r²SCAN+rVV10": 0.37, "rev-vdW-DF2": 0.35, "RPBE+D4": 0.47}}, "along [-111]": {"migration_barrier_eV": {"r²SCAN+rVV10": 0.68, "rev-vdW-DF2": 0.66, "RPBE+D4": 0.64}}, "along the normal to [-111]": {"migration_barrier_eV": {"r²SCAN+rVV10": 0.68, "rev-vdW-DF2": 0.66, "RPBE+D4": 0.64}}, "segregation_energy_eV_negative_if_bound": {"r²SCAN+rVV10": -1.23, "rev-vdW-DF2": -1.18, "RPBE+D4": -1.04}, "easiest_top_over_the_lowest_state_in_the_perfect_crystal_eV": {"r²SCAN+rVV10": -0.56, "rev-vdW-DF2": -0.53, "RPBE+D4": -0.4}, "easiest_direction_less_the_perfect_crystal_eV": {"r²SCAN+rVV10": 0.31, "rev-vdW-DF2": 0.31, "RPBE+D4": 0.17}, "agreement": "The methods agree on the sign. In r²SCAN+rVV10, rev-vdW-DF2 and RPBE+D4 the migration barrier is higher along the interface. They span 0.14 eV, or 45% of the largest.", "with_the_segregation_energy_counted": {"about": "That difference plus the segregation energy is the change in the activation energy of the flux that this defect carries, while it's dilute and in equilibrium with the perfect crystal. A strongly bound one soon fills its sites, and then gains less. Another defect may carry more.", "easiest_direction_less_the_perfect_crystal_eV": {"r²SCAN+rVV10": -0.93, "rev-vdW-DF2": -0.88, "RPBE+D4": -0.87}, "agreement": "The methods agree on the sign. In r²SCAN+rVV10, rev-vdW-DF2 and RPBE+D4 that flux has a lower activation energy along the interface. They span 0.06 eV, or 6% of the largest."}, "log10_rates": {"about": "The common logarithm of (kT/h) exp(−E/kT), per second, with that migration barrier as E. The prefactor is assumed, and entropies and correlation are left out, so it may be off by a few powers of ten. It's for a defect that is already there.", "at_100_C": {"easiest direction": {"r²SCAN+rVV10": 3.7, "rev-vdW-DF2": 4.0, "RPBE+D4": 4.2, "spread": 0.5}, "perfect crystal": {"r²SCAN+rVV10": 7.9, "rev-vdW-DF2": 8.2, "RPBE+D4": 6.5, "spread": 1.7}}, "at_400_C": {"easiest direction": {"r²SCAN+rVV10": 8.1, "rev-vdW-DF2": 8.2, "RPBE+D4": 8.4, "spread": 0.3}, "perfect crystal": {"r²SCAN+rVV10": 10.4, "rev-vdW-DF2": 10.5, "RPBE+D4": 9.6, "spread": 0.9}}}}, "structures": {"of": "H as an interstitial, at the interface, relaxed in r²SCAN+rVV10", "cell_A": [[9.0194, 0.0, 0.0], [4.4882, 7.8234, 0.0], [0.1431, -0.2157, 21.3268]], "interface_at_z_A": 10.66, "symbols": "Mo Si Si Mo Si Si Mo Si Si Mo Si Si C C C C C C C C C C C C C C C C C C C C C C C C C C Mo Si Si Mo Si Si Mo Si Si Mo Si Si Mo Si Si Mo Si Si Mo Si Si Mo Si Si Mo Si Si Mo Si Si Mo Si Si Mo Si Si Mo Si Si Mo Si Si Mo Si Si Mo Si Si Mo Si Si Mo Si Si Mo Si Si Mo Si Si C C C C C C C C C C C C C C C C C C C C C C C C C C H", "lowest_form_A": [[5.04, 6.82, 19.1], [2.82, 0.32, 19.05], [9.53, 1.59, 19.06], [9.53, 6.83, 19.11], [7.34, 0.31, 19.06], [5.02, 1.59, 19.06], [2.79, 2.92, 19.11], [5.07, 4.23, 19.06], [11.77, 5.51, 19.04], [7.3, 2.9, 19.11], [9.58, 4.23, 19.07], [7.26, 5.5, 19.06], [2.66, 0.58, 15.69], [3.69, 1.58, 15.7], [3.34, 2.98, 15.72], [4.38, 3.99, 15.7], [4.03, 5.39, 15.7], [5.07, 6.4, 15.72], [5.08, 1.18, 15.7], [6.12, 2.18, 15.69], [5.77, 3.59, 15.69], [6.81, 4.59, 15.68], [6.46, 5.99, 15.69], [7.5, 7.0, 15.69], [7.51, 1.78, 15.69], [8.55, 2.78, 15.69], [8.2, 4.19, 15.68], [9.24, 5.19, 15.68], [8.88, 6.6, 15.71], [9.92, 7.6, 15.71], [9.94, 2.38, 15.69], [10.97, 3.39, 15.7], [10.62, 4.79, 15.68], [11.66, 5.79, 15.69], [11.31, 7.2, 15.7], [7.86, 0.38, 15.69], [0.23, -0.02, 15.7], [1.27, 0.98, 15.69], [6.16, 4.87, 21.31], [8.43, 6.18, 21.27], [6.14, 7.47, 21.27], [10.68, 4.87, 21.31], [3.92, 6.18, 21.27], [10.65, 7.47, 21.27], [3.92, 0.96, 21.31], [6.19, 2.27, 21.27], [3.9, 3.56, 21.27], [8.43, 0.95, 21.31], [1.68, 2.27, 21.27], [8.41, 3.55, 21.28], [7.16, 3.13, 2.22], [9.41, 4.43, 2.22], [7.14, 5.73, 2.22], [2.64, 3.13, 2.22], [4.9, 4.43, 2.22], [11.65, 5.73, 2.22], [9.4, 7.04, 2.22], [7.17, 0.52, 2.22], [4.9, 1.82, 2.22], [4.89, 7.04, 2.22], [2.66, 0.52, 2.22], [9.41, 1.82, 2.23], [8.29, 1.17, 4.48], [1.53, 2.48, 4.48], [8.27, 3.77, 4.48], [3.78, 1.17, 4.47], [6.04, 2.48, 4.48], [3.76, 3.78, 4.48], [10.53, 5.08, 4.48], [3.77, 6.39, 4.48], [10.52, 7.69, 4.47], [6.02, 5.08, 4.47], [8.28, 6.39, 4.48], [6.01, 7.69, 4.48], [4.88, 7.05, 6.71], [2.66, 0.52, 6.75], [9.4, 1.82, 6.77], [9.4, 7.04, 6.7], [7.18, 0.53, 6.76], [4.89, 1.81, 6.74], [2.65, 3.13, 6.72], [4.92, 4.44, 6.76], [11.64, 5.72, 6.76], [7.16, 3.12, 6.73], [9.42, 4.44, 6.75], [7.13, 5.73, 6.76], [6.04, 5.08, 8.92], [8.32, 6.42, 8.96], [5.99, 7.66, 8.99], [10.53, 5.08, 8.92], [12.83, 6.38, 8.98], [10.49, 7.66, 8.98], [3.78, 1.16, 8.9], [6.03, 2.42, 8.96], [3.75, 3.75, 8.99], [8.28, 1.17, 8.93], [1.58, 2.48, 9.0], [8.28, 3.74, 9.01], [2.67, 0.56, 12.4], [4.06, 0.16, 12.4], [3.36, 2.97, 12.41], [4.75, 2.57, 12.42], [4.05, 5.38, 12.41], [5.44, 4.97, 12.42], [5.1, 1.16, 12.4], [6.49, 0.76, 12.4], [5.79, 3.57, 12.43], [7.18, 3.17, 12.43], [6.48, 5.98, 12.42], [7.86, 5.58, 12.42], [7.53, 1.77, 12.39], [8.92, 1.36, 12.38], [8.21, 4.17, 12.42], [9.6, 3.77, 12.39], [8.9, 6.58, 12.41], [10.29, 6.18, 12.39], [9.96, 2.37, 12.39], [2.32, 1.97, 12.4], [10.64, 4.78, 12.38], [3.01, 4.37, 12.4], [11.33, 7.18, 12.4], [12.72, 6.78, 12.4], [0.25, -0.04, 12.4], [6.12, 7.38, 12.41], [7.08, 4.29, 10.16]], "top_of_the_easiest_route_A": [[5.04, 6.82, 19.1], [2.82, 0.32, 19.05], [9.53, 1.59, 19.06], [9.53, 6.83, 19.11], [7.34, 0.31, 19.06], [5.02, 1.59, 19.06], [2.79, 2.92, 19.11], [5.07, 4.23, 19.06], [11.77, 5.51, 19.04], [7.3, 2.9, 19.11], [9.58, 4.23, 19.07], [7.26, 5.5, 19.06], [2.66, 0.58, 15.69], [3.69, 1.58, 15.7], [3.34, 2.98, 15.72], [4.38, 3.99, 15.7], [4.03, 5.39, 15.7], [5.07, 6.4, 15.72], [5.08, 1.18, 15.7], [6.12, 2.18, 15.69], [5.77, 3.59, 15.69], [6.81, 4.59, 15.68], [6.46, 5.99, 15.69], [7.5, 7.0, 15.69], [7.51, 1.78, 15.69], [8.55, 2.78, 15.69], [8.2, 4.19, 15.68], [9.24, 5.19, 15.68], [8.88, 6.6, 15.71], [9.92, 7.6, 15.71], [9.94, 2.38, 15.69], [10.97, 3.39, 15.7], [10.62, 4.79, 15.68], [11.66, 5.79, 15.69], [11.31, 7.2, 15.7], [7.86, 0.38, 15.69], [0.23, -0.02, 15.7], [1.27, 0.98, 15.69], [6.16, 4.87, 21.31], [8.43, 6.18, 21.28], [6.14, 7.47, 21.27], [10.68, 4.87, 21.31], [3.92, 6.18, 21.27], [10.65, 7.47, 21.27], [3.92, 0.96, 21.31], [6.19, 2.27, 21.28], [3.9, 3.56, 21.27], [8.43, 0.95, 21.31], [1.68, 2.27, 21.27], [8.41, 3.56, 21.28], [7.15, 3.13, 2.23], [9.41, 4.44, 2.23], [7.14, 5.73, 2.23], [2.64, 3.13, 2.23], [4.9, 4.44, 2.23], [11.65, 5.73, 2.23], [9.4, 7.04, 2.23], [7.17, 0.52, 2.22], [4.9, 1.82, 2.23], [4.89, 7.04, 2.23], [2.66, 0.52, 2.23], [9.41, 1.82, 2.22], [8.28, 1.17, 4.48], [1.53, 2.48, 4.48], [8.27, 3.78, 4.49], [3.78, 1.18, 4.49], [6.04, 2.48, 4.48], [3.76, 3.78, 4.48], [10.53, 5.08, 4.49], [3.77, 6.39, 4.48], [10.52, 7.69, 4.49], [6.02, 5.09, 4.48], [8.28, 6.39, 4.49], [6.01, 7.69, 4.48], [4.89, 7.04, 6.73], [2.67, 0.52, 6.77], [9.38, 1.81, 6.73], [9.4, 7.04, 6.73], [7.17, 0.53, 6.76], [4.89, 1.81, 6.77], [2.64, 3.13, 6.74], [4.92, 4.45, 6.73], [11.64, 5.73, 6.77], [7.15, 3.13, 6.72], [9.42, 4.44, 6.77], [7.14, 5.73, 6.76], [6.02, 5.09, 8.91], [8.3, 6.4, 9.0], [5.98, 7.66, 9.0], [10.53, 5.08, 8.93], [12.8, 6.42, 9.01], [10.5, 7.68, 8.99], [3.78, 1.17, 8.92], [6.06, 2.48, 8.99], [3.82, 3.8, 8.9], [8.28, 1.18, 8.92], [1.48, 2.45, 8.92], [8.23, 3.78, 9.01], [2.66, 0.58, 12.41], [4.05, 0.17, 12.4], [3.35, 2.98, 12.43], [4.74, 2.58, 12.42], [4.03, 5.39, 12.4], [5.42, 4.99, 12.39], [5.08, 1.18, 12.41], [6.47, 0.78, 12.4], [5.78, 3.58, 12.41], [7.16, 3.18, 12.41], [6.46, 5.99, 12.39], [7.85, 5.59, 12.4], [7.51, 1.78, 12.39], [8.9, 1.38, 12.38], [8.2, 4.18, 12.4], [9.59, 3.78, 12.39], [8.88, 6.59, 12.4], [10.27, 6.19, 12.39], [9.94, 2.38, 12.4], [2.31, 1.98, 12.42], [10.63, 4.79, 12.38], [3.0, 4.39, 12.41], [11.31, 7.2, 12.4], [12.7, 6.79, 12.4], [0.23, -0.03, 12.4], [6.11, 7.4, 12.4], [2.59, 3.08, 10.05]]}, "run_times": ["r²SCAN+rVV10 stresses of the perfect crystal, for its lattice, in the DFT code (3 atoms): 45 s on 16 vCPUs (AMD EPYC).", "search for forms and paths on the learned potential PET-MAD (125 atoms): 2,849 s on 16 vCPUs (AMD EPYC).", "r²SCAN+rVV10 relaxations of forms, paths and saddles in the DFT code, 9 runs (125 atoms): 9 to 118 s each on one H100.", "force constants on the learned potential PET-MAD, from which DFT's optimiser starts, 5 runs (125 atoms): 71 to 182 s each on 8 vCPUs (AMD EPYC, Intel Xeon).", "search for forms and paths on the learned potential PET-MAD, 14 runs (82 to 125 atoms): 3 to 632 s each on 8 vCPUs (AMD EPYC, Intel Xeon).", "r²SCAN+rVV10 single point, with a search for lower electronic states, in the DFT code, 10 runs (124 to 125 atoms): 27 to 33 s each on one H100.", "rev-vdW-DF2 stresses of the perfect crystal, for its lattice, in the DFT code (3 atoms): 36 s on 16 vCPUs (Intel Xeon).", "rev-vdW-DF2 single point, with a search for lower electronic states, in the DFT code, 9 runs (81 to 125 atoms): 142 to 500 s each on 8 vCPUs (AMD EPYC, AMD EPYC 9755, Intel Xeon).", "RPBE+D4 stresses of the perfect crystal, for its lattice, in the DFT code (3 atoms): 41 s on 16 vCPUs (AMD EPYC).", "RPBE+D4 single point, with a search for lower electronic states, in the DFT code, 7 runs (81 to 125 atoms): 197 to 330 s each on 8 vCPUs (AMD EPYC 9755, Intel Xeon).", "r²SCAN+rVV10 relaxations of forms, paths and saddles in the DFT code, 8 runs (82 atoms): 158 to 834 s each on 8 vCPUs (AMD EPYC, AMD EPYC 9755, Intel Xeon).", "r²SCAN+rVV10 single point, with a search for lower electronic states, in the DFT code, 3 runs (81 to 82 atoms): 394 to 523 s each on 8 vCPUs (AMD EPYC 9755, Intel Xeon).", "r²SCAN relaxation (82 atoms): 78 s on 8 vCPUs (AMD EPYC).", "r²SCAN single point, with a search for lower electronic states, in the DFT code, 2 runs (81 to 82 atoms): 311 to 420 s each on 8 vCPUs (AMD EPYC).", "PBEsol stresses of the perfect crystal, for its lattice, in the DFT code (3 atoms): 20 s on 16 vCPUs (AMD EPYC).", "PBEsol single point, with a search for lower electronic states, in the DFT code, 2 runs (81 to 82 atoms): 178 to 259 s each on 8 vCPUs (AMD EPYC, Intel Xeon).", "RPBE stresses of the perfect crystal, for its lattice, in the DFT code (3 atoms): 19 s on 16 vCPUs (AMD EPYC).", "RPBE single point, with a search for lower electronic states, in the DFT code, 2 runs (81 to 82 atoms): 181 to 190 s each on 8 vCPUs (AMD EPYC, Intel Xeon).", "r²SCAN relaxation (433 atoms): 17 s on one H100.", "r²SCAN single point, with a search for lower electronic states, in the DFT code, 2 runs (432 to 433 atoms): 56 to 74 s each on one H100.", "PBEsol single point, with a search for lower electronic states, in the DFT code, 2 runs (432 to 433 atoms): 26 to 38 s each on one H100.", "RPBE single point, with a search for lower electronic states, in the DFT code, 2 runs (432 to 433 atoms): 25 to 40 s each on one H100.", "rev-vdW-DF2 single point, with a search for lower electronic states, in the DFT code, 2 runs (432 to 433 atoms): 31 to 55 s each on one H100."]}